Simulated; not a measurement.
{"material": "P6₃22 BaAl₂O₄(0001) on R-3m Ba₃V₂O₈(0001)", "family": "junctions of semiconductors and insulators", "design": {"substrate": "Ba3V2O8", "film": "BaAl2O4", "fit": 1}, "method": "One abrupt interface between two stoichiometric slabs in vacuum, at 0 K, with the film strained to the substrate. Indices are on the axes of each space group's standard setting. Each crystal was relaxed beforehand in r²SCAN+rVV10 in VASP. The learned potential PET-MAD ranked its faces and endings, and with D3 chose the arrangement, and but for magnetic metals and some other magnets set the film's thinning and inner displacements and each slab's far face, which DFT holds as they are. r²SCAN+rVV10 in our DFT code (PAW, 480 eV, dipole correction) relaxed up to 6 Å on each side of the interface, and the same atoms of each slab alone, for up to three pairs of endings. The values are those of the pair with the highest work of separation less the cost of its two cuts, which is the potential's less what the bare slabs gain in DFT. Band edges are those of the unstrained bulk crystals in HSE06, plus any spin–orbit shift from r²SCAN in VASP, lined up by the atoms' potentials in each slab's middle, and followed to the interface along any field there.", "check_against_measurements": {"summary": "The valence offsets were compared with published measurements on 103 pairs, whatever face was measured, and the conduction offsets on 40, many of them derived from measured gaps. They were 0.91 and 0.93 eV off (root mean square). Half of the valence offsets were within 0.38 eV, but 19 missed by over 1 eV, and the worst by 3.9 eV. Sorted afterwards, those with a face that is said to be made neutral by a partly filled plane, or with a warning of a field, did no better than predicting no change, and those with a gap of over 6 eV were about 1.2 eV off. The work and the dipole are unchecked. About a fifth of the library was added after this comparison: most of its magnets, ordered alloys and semimetals, every crystal of over 24 atoms, and those with Pr, Nd or a noble gas.", "properties": {"valence offset": {"bar": "missed, with a mean error in a change of 0.92 eV, against a bar of 0.35 and 1.76 for predicting no change", "least_change_taken_as_resolved": "0.95 eV"}, "conduction offset": {"bar": "missed, with a mean error in a change of 0.70 eV, against a bar of 0.35 and 1.42 for predicting no change", "least_change_taken_as_resolved": "0.95 eV"}}}, "known_limit": "Our DFT code often warns that a k-mesh, which is shifted off Γ, lacks the crystal's symmetry. For 107 bulk crystals with that warning, the HSE06 gaps were within 0.1 eV of VASP's. Its effect on the slabs is untested.", "warnings": ["Nothing tests how far the two crystals would react in time, or whether this interface could be grown. Other faces, endings or oxygen contents can give very different values."], "substrate": {"formula": "Ba3V2O8", "space_group": "R-3m", "lattice_lengths_A": [5.751, 5.751, 21.286], "face": "(0001)", "cells_in_the_ending": 1, "outer_planes_before_relaxing": "Ba, O₃ at 0.6 Å, V at 1.2 Å, BaO₂ at 2.7 Å", "on_the_relaxed_bare_face": "each element's outermost atom lies at a depth of 0.0 Å for Ba, 0.4 Å for O and 1.0 Å for V", "hse06_gap_eV": 5.34, "r2scan_rvv10_gap_without_spin_orbit_coupling_eV": 4.16, "spin_orbit_coupling_included": true, "bare_ionisation_energy_eV": 5.46, "bare_electron_affinity_eV": 0.12}, "film": {"formula": "BaAl2O4", "space_group": "P6_322", "lattice_lengths_A": [5.183, 5.183, 8.867], "face": "(0001)", "cells_in_the_ending": 1, "outer_planes_before_relaxing": "Al, O₃ at 0.5 Å, Al at 1.0 Å, BaO at 2.7 Å", "on_the_relaxed_bare_face": "each element's outermost atom lies at a depth of 0.0 Å for Al, 0.2 Å for O and 2.5 Å for Ba", "note": "The lattice lengths are the unstrained crystal's, and the bare levels the strained film's.", "hse06_gap_eV": 5.63, "r2scan_rvv10_gap_without_spin_orbit_coupling_eV": 4.43, "spin_orbit_coupling_included": true, "bare_ionisation_energy_eV": 6.94, "bare_electron_affinity_eV": 1.31}, "fit": "4 cells of BaAl₂O₄(0001) on 3 of Ba₃V₂O₈(0001), with [2-1-10] along [10-10], in 85.9 Å² and 257 atoms; the film is strained by −3.9% and −3.9% in the plane and +2.0% along its normal", "values": {"valence_offset_eV": 0.71, "conduction_offset_eV": 1.0, "work_of_separation_J_per_m2": 1.36, "shortest_distance_across_A": 1.85, "interface_dipole_eV": 2.19, "alignment": "staggered (type II), with the lower conduction edge in Ba₃V₂O₈ and the higher valence edge in BaAl₂O₄"}, "standard_errors": {}, "definitions": {"valence_offset_eV": "The film's valence edge less the substrate's.", "conduction_offset_eV": "The film's conduction edge less the substrate's.", "work_of_separation_J_per_m2": "The energy to part the interface into two relaxed slabs, with the film still strained.", "shortest_distance_across_A": "The shortest distance between an atom of the substrate and one of the film.", "interface_dipole_eV": "How far joining raises the film's levels against the substrate's, from where a common vacuum level puts them."}, "search": ["the learned potential PET-MAD, with D3's dispersion, relaxed 32 placings of 2 pairs of endings, and has a work of separation of 1.41 J/m² for this one", "Ba₃V₂O₈ ends, before relaxing and in one cell of its face, in Ba, O₃ at 0.6 Å, V at 1.2 Å, BaO₂ at 2.7 Å", "BaAl₂O₄ ends, before relaxing and in one cell of its face, in Al, O₃ at 0.5 Å, Al at 1.0 Å, BaO at 2.7 Å", "BaAl₂O₄ is chiral, and the search may have laid it in either hand"], "other_endings": ["in the same DFT with BaAl₂O₄ ending in BaO, Al at 1.7 Å, O₃ at 2.2 Å, Al at 2.7 Å, which ranks 0.78 J/m² behind: valence offset +0.20 eV, conduction offset +0.49 eV, dipole +0.47 eV and work of separation 0.58 J/m², with a bare ionisation energy of 5.73 eV for BaAl₂O₄ and O–Ba nearest across (its joined cell's furthest atom, of O, moved 0.79 Å)"], "bonding": "shortest distance across 1.85 Å (Al–O, the film's atom first); contacts within 1.17 times their covalent radii and 0.7 Å of both atoms' shortest: Al–O 3.5 per nm² at 1.85 Å, O–Ba 10.5 per nm² at 2.66–3.17 Å, Al–Ba 2.3 per nm² at 2.90–3.01 Å", "structure": {"cell_A": [[0.0, 9.961, 0.0], [-8.626, -4.98, 0.0], [0.0, 0.0, 56.0]], "symbols": "Ba O O O V O Ba O V O O O Ba Ba O O O V O Ba O V O O O Ba Ba O O O V O Ba O V O O O Ba Ba O O O V O Ba O V O O O Ba Ba O O O V O Ba O V O O O Ba Ba O O O V O Ba O V O O O Ba Ba O O O V O Ba O V O O O Ba Ba O O O V O Ba O V O O O Ba Ba O O O V O Ba O V O O O Ba Ba O Al O O O Al Ba O Al O O O Al Ba O Al O O O Al Ba O Al O O O Al Ba O Al O O O Al Ba O Al O O O Al Ba O Al O O O Al Ba O Al O O O Al Ba O Al O O O Al Ba O Al O O O Al Ba O Al O O O Al Ba O Al O O O Al Ba O Al O O O Al Ba O Al O O O Al Ba O Al O O O Al Ba O Al O O O Al Ba O Al O O O Al Ba O Al O O O Al Ba O Al O O O Al Ba O Al O O O Al", "substrate_atoms": 117, "positions_from_the_learned_potential_A": [[-2.87, 4.98, 6.85], [-1.48, 2.44, 7.31], [-4.25, 2.48, 7.31], [-2.9, 0.06, 7.3], [-2.87, 1.66, 7.9], [-5.75, -0.01, 9.32], [-5.75, 3.33, 9.39], [-2.87, 1.64, 9.61], [-0.0, 0.0, 11.03], [-4.27, 4.17, 11.59], [-7.23, 4.17, 11.59], [-5.75, 1.62, 11.59], [-2.88, 1.66, 12.17], [-5.75, 3.32, 13.8], [-4.35, 0.81, 14.38], [-1.4, 0.81, 14.38], [-2.88, 3.36, 14.38], [-0.0, 0.0, 14.96], [-5.75, 3.32, 16.4], [-2.88, 1.66, 16.53], [-2.88, 4.98, 16.66], [-5.75, 3.32, 18.11], [-7.15, 2.51, 18.69], [-4.35, 2.51, 18.69], [-5.75, 4.94, 18.69], [-5.75, 0.0, 19.26], [-2.88, 1.66, 20.9], [-4.35, 4.13, 21.47], [-7.15, 4.13, 21.47], [-5.75, 1.7, 21.47], [-5.75, 3.32, 22.05], [-3.28, 1.52, 23.58], [-5.68, 0.11, 23.63], [-5.75, 3.31, 23.75], [-2.9, 1.65, 25.24], [-4.14, 0.89, 26.29], [-1.45, 0.89, 25.55], [-2.77, 3.27, 25.67], [-5.75, 3.32, 26.5], [-5.74, -0.0, 6.85], [-4.36, 7.42, 7.31], [-7.12, -2.5, 7.31], [-5.77, 5.04, 7.3], [-5.75, 6.64, 7.9], [-0.0, 9.95, 9.32], [-8.62, -1.65, 9.39], [-5.75, 6.62, 9.61], [-2.88, 4.98, 11.03], [-7.15, -0.81, 11.59], [-1.48, 4.17, 11.59], [-0.0, 1.62, 11.59], [-5.75, -3.32, 12.17], [-0.0, 3.32, 13.8], [-7.23, -4.17, 14.38], [-4.27, 5.79, 14.38], [-5.75, -1.62, 14.38], [-2.88, 4.98, 14.96], [-8.63, -1.66, 16.4], [-5.75, -3.32, 16.53], [-5.75, -0.0, 16.66], [-0.0, 3.32, 18.11], [-1.4, 2.51, 18.69], [-7.23, -2.47, 18.69], [0.0, 4.94, 18.69], [-8.63, -4.98, 19.26], [-5.75, -3.32, 20.9], [-7.23, -0.85, 21.47], [-1.4, 4.13, 21.47], [-0.0, 1.7, 21.47], [-0.0, 3.32, 22.02], [-5.4, 6.35, 23.58], [-8.57, 4.87, 23.63], [-0.01, 3.31, 23.71], [-5.72, 6.61, 25.24], [-7.18, -4.04, 25.65], [-4.45, 5.92, 26.29], [-5.8, -1.71, 25.54], [-8.61, -1.66, 26.15], [-8.62, 4.98, 6.85], [-7.23, 2.44, 7.31], [-1.37, 7.46, 7.31], [-0.02, 5.04, 7.3], [-8.63, 1.66, 7.9], [-2.88, 4.97, 9.32], [-2.87, -1.65, 9.39], [-8.62, 1.64, 9.61], [-5.75, 0.0, 11.03], [-1.4, -0.81, 11.59], [-4.35, -0.81, 11.59], [-2.88, 6.6, 11.59], [-8.63, 1.66, 12.17], [-2.88, -1.66, 13.8], [-1.48, 5.79, 14.38], [-7.15, 0.81, 14.38], [-0.0, 8.35, 14.38], [-5.75, 0.0, 14.96], [-2.88, -1.66, 16.4], [0.0, 6.64, 16.53], [-0.0, -0.0, 16.66], [-2.88, -1.66, 18.11], [-4.27, -2.47, 18.69], [-1.48, 7.49, 18.69], [-2.88, -0.04, 18.69], [-2.88, 4.98, 19.26], [-0.0, 6.64, 20.9], [-1.48, -0.85, 21.47], [-4.27, -0.85, 21.47], [-2.88, 6.68, 21.47], [-2.88, 8.3, 22.04], [-8.54, 2.09, 23.58], [-2.99, 4.97, 23.63], [-2.88, -1.65, 23.73], [-8.62, 1.7, 25.23], [-1.38, 5.8, 25.54], [-7.29, 0.77, 25.65], [-0.02, 8.13, 26.29], [-2.87, 8.3, 26.26], [-5.75, 3.33, 48.95], [-2.87, 3.32, 49.15], [-2.87, 3.33, 47.41], [-5.76, 6.62, 46.82], [-4.29, 4.17, 46.82], [-2.89, 6.67, 46.82], [-4.31, 5.82, 46.31], [-5.75, 3.32, 44.56], [-4.31, 5.81, 44.56], [-4.31, 5.81, 42.81], [-4.29, 7.46, 42.3], [-5.75, 5.01, 42.3], [-2.89, 4.97, 42.3], [-2.87, 3.32, 41.79], [-5.75, 3.33, 40.04], [-2.87, 3.33, 40.04], [-2.87, 3.33, 38.28], [-5.75, 6.62, 37.78], [-4.29, 4.17, 37.77], [-2.89, 6.66, 37.78], [-4.31, 5.82, 37.27], [-5.75, 3.32, 35.51], [-4.31, 5.82, 35.51], [-4.31, 5.81, 33.76], [-4.29, 7.46, 33.25], [-5.75, 5.01, 33.25], [-2.89, 4.97, 33.25], [-2.88, 3.33, 32.73], [-5.75, 3.32, 30.97], [-2.95, 3.4, 30.99], [-2.95, 3.33, 29.22], [-5.71, 6.57, 28.87], [-4.29, 4.19, 28.57], [-2.92, 6.7, 28.67], [-4.32, 5.87, 28.13], [-5.75, -1.65, 48.95], [-2.87, -1.66, 49.15], [-2.87, -1.65, 47.41], [-5.76, 1.64, 46.82], [-4.29, -0.82, 46.82], [-2.89, 1.69, 46.82], [-4.31, 0.84, 46.31], [-5.75, -1.66, 44.56], [-4.31, 0.83, 44.56], [-4.31, 0.83, 42.81], [-4.29, 2.48, 42.3], [-5.75, 0.03, 42.3], [-2.89, -0.01, 42.3], [-2.87, -1.66, 41.79], [-5.75, -1.65, 40.04], [-2.87, -1.65, 40.04], [-2.87, -1.65, 38.28], [-5.75, 1.64, 37.78], [-4.29, -0.81, 37.77], [-2.89, 1.68, 37.78], [-4.31, 0.84, 37.27], [-5.75, -1.66, 35.51], [-4.31, 0.84, 35.51], [-4.31, 0.83, 33.76], [-4.29, 2.48, 33.25], [-5.75, 0.03, 33.25], [-2.89, -0.01, 33.25], [-2.87, -1.66, 32.77], [-5.67, -1.68, 30.97], [-2.87, -1.65, 31.01], [-2.87, 8.3, 29.28], [-5.73, 1.62, 28.56], [-4.24, -0.82, 28.65], [-2.96, 1.66, 28.87], [-4.26, 0.81, 28.13], [-1.44, 5.82, 48.95], [-7.19, 0.83, 49.15], [-7.19, 0.84, 47.41], [-1.44, 9.11, 46.82], [-8.6, 1.68, 46.82], [-7.21, 4.18, 46.82], [-8.62, 3.33, 46.31], [-1.43, 5.82, 44.56], [-8.62, 3.32, 44.56], [-8.62, 3.32, 42.81], [-8.6, 4.97, 42.3], [-1.43, 7.5, 42.3], [-7.21, 2.48, 42.3], [-7.19, 0.83, 41.79], [-1.43, 5.82, 40.04], [-7.19, 0.84, 40.04], [-7.19, 0.84, 38.28], [-1.44, 9.11, 37.78], [-8.6, 1.68, 37.77], [-7.21, 4.17, 37.78], [-8.62, 3.33, 37.27], [-1.43, 5.81, 35.51], [-8.62, 3.33, 35.51], [-8.62, 3.32, 33.76], [-8.6, 4.97, 33.25], [-1.43, 7.5, 33.25], [-7.21, 2.48, 33.25], [-7.18, 0.83, 32.73], [-1.45, 5.89, 30.96], [-7.08, 0.86, 30.98], [-7.14, 0.89, 29.22], [-1.46, 9.06, 28.65], [-8.58, 1.73, 28.86], [-7.23, 4.16, 28.57], [-0.04, 8.27, 28.13], [-1.44, 0.84, 48.95], [-7.19, -4.15, 49.15], [-7.19, -4.14, 47.41], [-1.44, 4.13, 46.82], [-8.6, -3.31, 46.82], [-7.21, -0.8, 46.82], [-8.62, -1.65, 46.31], [-1.43, 0.83, 44.56], [-8.62, -1.66, 44.56], [-8.62, -1.66, 42.81], [-8.6, -0.01, 42.3], [-1.43, 2.52, 42.3], [-7.21, -2.5, 42.3], [-7.19, -4.15, 41.79], [-1.43, 0.84, 40.04], [-7.19, -4.14, 40.04], [-7.19, -4.14, 38.28], [-1.44, 4.13, 37.78], [-8.6, -3.3, 37.77], [-7.21, -0.81, 37.78], [-8.62, -1.65, 37.27], [-1.43, 0.83, 35.51], [-8.62, -1.65, 35.51], [-8.62, -1.66, 33.76], [-8.6, -0.01, 33.25], [-1.43, 2.52, 33.25], [-7.21, -2.5, 33.25], [-7.19, 5.81, 32.73], [-1.49, 0.78, 30.97], [-7.22, 5.71, 30.98], [-7.16, 5.75, 29.22], [-1.44, 4.13, 28.88], [-8.6, -3.31, 28.87], [-7.21, -0.82, 28.89], [-8.63, -1.66, 29.06]], "relaxed_positions_A": [[-2.87, 4.98, 6.85], [-1.48, 2.44, 7.31], [-4.25, 2.48, 7.31], [-2.9, 0.06, 7.3], [-2.87, 1.66, 7.9], [-5.75, -0.01, 9.32], [-5.75, 3.33, 9.39], [-2.87, 1.64, 9.61], [-0.0, 0.0, 11.03], [-4.27, 4.17, 11.59], [-7.23, 4.17, 11.59], [-5.75, 1.62, 11.59], [-2.88, 1.66, 12.17], [-5.75, 3.32, 13.8], [-4.35, 0.81, 14.38], [-1.4, 0.81, 14.38], [-2.88, 3.36, 14.38], [0.0, 0.0, 14.96], [-5.75, 3.32, 16.4], [-2.88, 1.66, 16.53], [-2.88, 4.98, 16.66], [-5.75, 3.32, 18.11], [-7.15, 2.51, 18.69], [-4.35, 2.51, 18.69], [-5.75, 4.94, 18.69], [-5.75, 0.0, 19.26], [-2.88, 1.66, 20.9], [-4.35, 4.13, 21.47], [-7.15, 4.13, 21.47], [-5.75, 1.7, 21.47], [-5.75, 3.32, 22.06], [-3.26, 1.53, 23.58], [-5.69, 0.11, 23.64], [-5.75, 3.32, 23.75], [-2.9, 1.65, 25.24], [-4.15, 0.89, 26.27], [-1.44, 0.9, 25.56], [-2.78, 3.27, 25.68], [-5.75, 3.32, 26.51], [-5.74, -0.0, 6.85], [-4.36, 7.42, 7.31], [-7.12, -2.5, 7.31], [-5.77, 5.04, 7.3], [-5.75, 6.64, 7.9], [-0.0, 9.95, 9.32], [-8.62, -1.65, 9.39], [-5.75, 6.62, 9.61], [-2.88, 4.98, 11.03], [-7.15, -0.81, 11.59], [-1.48, 4.17, 11.59], [0.0, 1.62, 11.59], [-5.75, -3.32, 12.17], [0.0, 3.32, 13.8], [-7.23, -4.17, 14.38], [-4.27, 5.79, 14.38], [-5.75, -1.62, 14.38], [-2.88, 4.98, 14.96], [-8.63, -1.66, 16.4], [-5.75, -3.32, 16.53], [-5.75, 0.0, 16.66], [0.0, 3.32, 18.11], [-1.4, 2.51, 18.69], [-7.23, -2.47, 18.69], [0.0, 4.94, 18.69], [-8.63, -4.98, 19.26], [-5.75, -3.32, 20.9], [-7.23, -0.85, 21.47], [-1.4, 4.13, 21.47], [0.0, 1.7, 21.47], [-0.0, 3.32, 22.02], [-5.42, 6.37, 23.58], [-8.57, 4.88, 23.64], [-0.0, 3.32, 23.71], [-5.73, 6.62, 25.24], [-7.18, -4.04, 25.67], [-4.44, 5.92, 26.27], [-5.8, -1.7, 25.56], [-8.62, -1.66, 26.16], [-8.62, 4.98, 6.85], [-7.23, 2.44, 7.31], [-1.37, 7.46, 7.31], [-0.02, 5.04, 7.3], [-8.63, 1.66, 7.9], [-2.88, 4.97, 9.32], [-2.87, -1.65, 9.39], [-8.62, 1.64, 9.61], [-5.75, 0.0, 11.03], [-1.4, -0.81, 11.59], [-4.35, -0.81, 11.59], [-2.88, 6.6, 11.59], [-8.63, 1.66, 12.17], [-2.88, -1.66, 13.8], [-1.48, 5.79, 14.38], [-7.15, 0.81, 14.38], [0.0, 8.35, 14.38], [-5.75, 0.0, 14.96], [-2.88, -1.66, 16.4], [0.0, 6.64, 16.53], [0.0, 0.0, 16.66], [-2.88, -1.66, 18.11], [-4.27, -2.47, 18.69], [-1.48, 7.49, 18.69], [-2.88, -0.04, 18.69], [-2.88, 4.98, 19.26], [0.0, 6.64, 20.9], [-1.48, -0.85, 21.47], [-4.27, -0.85, 21.47], [-2.88, 6.68, 21.47], [-2.88, 8.3, 22.04], [-8.55, 2.08, 23.58], [-2.99, 4.97, 23.64], [-2.87, -1.65, 23.73], [-8.62, 1.69, 25.24], [-1.38, 5.79, 25.56], [-7.28, 0.78, 25.67], [-0.03, 8.13, 26.27], [-2.87, 8.3, 26.26], [-5.75, 3.32, 48.94], [-2.87, 3.32, 49.14], [-2.88, 3.32, 47.4], [-5.76, 6.62, 46.81], [-4.29, 4.16, 46.82], [-2.89, 6.66, 46.81], [-4.31, 5.81, 46.3], [-5.75, 3.32, 44.55], [-4.31, 5.81, 44.55], [-4.31, 5.81, 42.8], [-4.29, 7.46, 42.29], [-5.75, 5.01, 42.29], [-2.9, 4.97, 42.29], [-2.87, 3.32, 41.78], [-5.75, 3.32, 40.03], [-2.88, 3.32, 40.03], [-2.87, 3.32, 38.28], [-5.75, 6.62, 37.77], [-4.29, 4.17, 37.77], [-2.9, 6.66, 37.77], [-4.31, 5.81, 37.26], [-5.75, 3.32, 35.5], [-4.31, 5.81, 35.51], [-4.31, 5.81, 33.75], [-4.29, 7.46, 33.24], [-5.75, 5.01, 33.24], [-2.9, 4.97, 33.24], [-2.88, 3.33, 32.72], [-5.75, 3.32, 30.97], [-2.95, 3.4, 30.97], [-2.94, 3.33, 29.2], [-5.7, 6.57, 28.85], [-4.28, 4.19, 28.56], [-2.91, 6.7, 28.64], [-4.31, 5.86, 28.12], [-5.75, -1.66, 48.94], [-2.87, -1.66, 49.14], [-2.88, -1.66, 47.4], [-5.76, 1.64, 46.81], [-4.29, -0.82, 46.82], [-2.89, 1.68, 46.81], [-4.31, 0.83, 46.3], [-5.75, -1.66, 44.55], [-4.31, 0.83, 44.55], [-4.31, 0.83, 42.8], [-4.29, 2.48, 42.29], [-5.75, 0.03, 42.29], [-2.9, -0.01, 42.29], [-2.87, -1.66, 41.78], [-5.75, -1.66, 40.03], [-2.88, -1.66, 40.03], [-2.87, -1.66, 38.28], [-5.75, 1.64, 37.77], [-4.29, -0.81, 37.77], [-2.9, 1.68, 37.77], [-4.31, 0.83, 37.26], [-5.75, -1.66, 35.5], [-4.31, 0.83, 35.51], [-4.31, 0.83, 33.75], [-4.29, 2.48, 33.24], [-5.75, 0.03, 33.24], [-2.9, -0.01, 33.24], [-2.87, -1.66, 32.76], [-5.67, -1.68, 30.97], [-2.87, -1.66, 31.0], [-2.87, 8.3, 29.27], [-5.74, 1.62, 28.55], [-4.24, -0.83, 28.63], [-2.97, 1.65, 28.85], [-4.27, 0.8, 28.11], [-1.44, 5.81, 48.94], [-7.19, 0.83, 49.14], [-7.19, 0.83, 47.4], [-1.44, 9.11, 46.81], [-8.6, 1.67, 46.82], [-7.21, 4.17, 46.81], [-8.63, 3.32, 46.3], [-1.44, 5.81, 44.55], [-8.63, 3.32, 44.55], [-8.63, 3.32, 42.8], [-8.6, 4.97, 42.29], [-1.44, 7.5, 42.29], [-7.21, 2.48, 42.29], [-7.19, 0.83, 41.78], [-1.44, 5.81, 40.03], [-7.19, 0.83, 40.03], [-7.19, 0.83, 38.28], [-1.44, 9.11, 37.77], [-8.6, 1.68, 37.77], [-7.21, 4.17, 37.77], [-8.62, 3.32, 37.26], [-1.44, 5.81, 35.5], [-8.63, 3.32, 35.51], [-8.63, 3.32, 33.75], [-8.6, 4.97, 33.24], [-1.44, 7.5, 33.24], [-7.21, 2.48, 33.24], [-7.18, 0.83, 32.72], [-1.46, 5.89, 30.97], [-7.08, 0.86, 30.97], [-7.15, 0.89, 29.2], [-1.47, 9.07, 28.64], [-8.59, 1.74, 28.84], [-7.23, 4.16, 28.56], [-0.04, 8.28, 28.12], [-1.44, 0.83, 48.94], [-7.19, -4.15, 49.14], [-7.19, -4.15, 47.4], [-1.44, 4.13, 46.81], [-8.6, -3.31, 46.82], [-7.21, -0.81, 46.81], [-8.63, -1.66, 46.3], [-1.44, 0.83, 44.55], [-8.63, -1.66, 44.55], [-8.63, -1.66, 42.8], [-8.6, -0.01, 42.29], [-1.44, 2.52, 42.29], [-7.21, -2.5, 42.29], [-7.19, -4.15, 41.78], [-1.44, 0.83, 40.03], [-7.19, -4.15, 40.03], [-7.19, -4.15, 38.28], [-1.44, 4.13, 37.77], [-8.6, -3.3, 37.77], [-7.21, -0.81, 37.77], [-8.62, -1.66, 37.26], [-1.44, 0.83, 35.5], [-8.63, -1.66, 35.51], [-8.63, -1.66, 33.75], [-8.6, -0.01, 33.24], [-1.44, 2.52, 33.24], [-7.21, -2.5, 33.24], [-7.19, 5.81, 32.72], [-1.49, 0.78, 30.97], [-7.22, 5.71, 30.97], [-7.16, 5.75, 29.2], [-1.44, 4.12, 28.87], [-8.6, -3.3, 28.87], [-7.21, -0.82, 28.87], [-8.63, -1.66, 29.07]], "largest_force_eV_per_A": 0.057}, "notes_on_the_results": {"warnings": ["In the slab of BaAl₂O₄, the elements' potentials have shifted from the bulk's by amounts that differ by 0.33 eV, and their mean places its edges."]}, "run_times": ["structure search with the learned potential PET-MAD and D3 (257 atoms): 647 s on 16 vCPUs (AMD EPYC).", "r²SCAN+rVV10 potentials and edges of a bulk crystal in our DFT code, 2 runs (13 to 14 atoms): 6 s each on 16 vCPUs (AMD EPYC).", "HSE06 band edges of a bulk crystal in our DFT code, 2 runs (13 to 14 atoms): 11 to 21 s each on 16 vCPUs (AMD EPYC).", "r²SCAN+rVV10 relaxation of a slab in our DFT code, 5 runs (117 to 257 atoms): 141 to 612 s each on 16 vCPUs (Intel Xeon).", "r²SCAN+rVV10 single point of a slab in our DFT code, 2 runs (257 atoms): 334 to 367 s each on 60 vCPUs (Intel Xeon).", "r²SCAN+rVV10 single point of a slab in our DFT code, 3 runs (117 to 140 atoms): 158 to 258 s each on 16 vCPUs (Intel Xeon)."]}